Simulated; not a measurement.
{"property": "how strain changes a point defect's energies", "host": "α-quartz", "formula": "SiO2", "defect": "Mg on a site of Si", "symbol": "Mg_Si", "method": "Plane-wave PAW DFT, in a supercell of 144 sites with one k-point away from Γ, Gaussian smearing of 0.01 eV and no symmetry, at 0 K and without vibrations, dispersion or spin–orbit coupling. Each charge starts from its own lowest site, structure and spin, which a search of many sites, rebonded shapes and random moves had found in r²SCAN and HSE06, without strain and with an older build. HSE06 relaxed the atoms to 0.005 eV/Å without strain, and to 0.01 at each strain of the series. DD-r²SCAN, r²SCAN and HSEsol each moved the atoms again, without strain. Each method has its own lattice and elastic constants, and its cutoff's middle is 510 eV in HSE06, 570 eV in DD-r²SCAN, 570 eV in r²SCAN and 570 eV in HSEsol. DD-r²SCAN is a dielectric-dependent global hybrid on r²SCAN, whose 41.7% of exact exchange is the inverse of r²SCAN's optical permittivity. G₀W₀ gives only the slope of the host's gap, on r²SCAN's orbitals and lattice and among 4×4×2 k-points, and warned that its gap or screening isn't converged. Each relaxed cell was searched for lower electronic states, with an open shell's net spin held. A strained one starts from the unstrained structure and magnetic order, so another form may come lower under strain. Dipoles come from the stress less the perfect supercell's, averaged over the defect's own symmetry. Charged formation energies have Kumagai and Oba's correction, with r²SCAN's static permittivity and its slope in the strain. Their dipoles take the band edge's own slope, in place of the program's estimated offset.", "known_error": "Against measurements, and as a share of their mean size, HSE06 missed the volumes of 12 dopants in Si, Ge, GaAs and diamond by 20% on average, the pressure shifts of 16 levels in Si, Ge, GaAs and InP by 19%, and the traceless dipoles of 6 defects in Si and diamond by 26%, with every clear sign right. Most of those levels' shifts are largely the band's own. No other host was checked, and so no oxide or nitride.", "definitions": "Strain and stress are positive in tension. The conventional cell's a lies along x and its b in the plane of x and y, and tensors are listed as xx, yy, zz, yz, xz and xy. The elastic dipole is minus the formation energy's slope in the strain, with the atoms' chemical potentials fixed. The relaxation volume is that energy's slope in the pressure, where 1 Å³ is 6.24 meV/GPa. It's the crystal's change of volume at a fixed number of sites. An atom's listed neighbours are only its nearest, and may leave out bonds that are over about a tenth longer. A charged defect's values depend on where its electrons go, and have the Fermi level tied to the valence band's top unless they name the conduction band. Where a strain splits either edge, dipoles and slopes take its mean, while the series takes the highest valence state and the lowest conduction one. Under biaxial strain the crystal is a film on the named plane with a free face, and under uniaxial stress a bar along the named direction with free sides, both by linear elasticity. Slopes are for the printed orientation under each equivalent plane or direction. The series takes at each sign the one that lowers the energy most, as if the defect could turn. Each charge is oriented and turned by itself, so the difference of two charges' printed slopes needn't be a level's. The values hold only for the printed form and its copies under the host's symmetry. Any form on an unlike site or along an unlike bond wasn't strained, though it can lie close in energy and have slopes of the other sign.", "notes": ["In this host relaxation volumes, and the slopes that follow from them, can depend on the supercell's size. In r²SCAN a larger supercell changed 5 of 14 tested states' relaxation volumes in this host by 12 to 26%.", "A charged state's volume from the pressure series' energies is rough in this host. A level that involves a strongly relaxed state can depend on the cell. ", "By the search it can also take the charge 0 and +1, at which it wasn't strained.", "All the methods share a supercell and k-point that needn't have the host's symmetry. Where an unpaired electron has nearly equal orbitals to choose from, that can pick one or turn the dipole.", "r²SCAN has no value for the charge -1, since its spin was shared out differently."], "host_crystal": {"space_group": "P3_221", "a_b_c_Å": {"HSE06": [4.982, 4.982, 5.467], "DD-r²SCAN": [4.904, 4.904, 5.392], "r²SCAN": [4.919, 4.919, 5.416], "HSEsol": [4.932, 4.932, 5.418]}, "volume_per_atom_Å3": {"HSE06": 13.06, "DD-r²SCAN": 12.48, "r²SCAN": 12.61, "HSEsol": 12.68}, "bulk_modulus_GPa": {"HSE06": 32, "DD-r²SCAN": 36, "r²SCAN": 38, "HSEsol": 31}, "elastic_constants_in_HSE06_GPa": {"C11": 87, "C12": -3, "C13": 7, "C14": 20, "C24": -20, "C33": 94, "C44": 55, "C56": 20, "C66": 45}, "band_gap_eV": {"HSE06": 7.7, "DD-r²SCAN": 10.63, "r²SCAN": 6.61, "HSEsol": 7.73}, "gap_under_pressure_meV_per_GPa": {"HSE06": 105.0, "DD-r²SCAN": 129.0, "r²SCAN": 93.1, "HSEsol": 104.0, "G₀W₀": 77.2}, "dipole_to_add_per_unit_charge_for_the_conduction_band_in_HSE06_eV": [3.5, 3.5, 3.0, 0.0, 0.0, 0.0]}, "states": [{"charge": -1, "net_spin_μB": 1, "structure_in_HSE06": {"point_group_within_0.04_Å": "1", "in_words": "One Mg has 3 O at 1.85 to 1.87 Å and 1 O at 2.04 Å, and lies 0.35 Å from a site of Si, which in the perfect crystal has 4 neighbours at a mean 1.61 Å. The host's other largest moves are O by 0.50 Å, O by 0.46 Å, O by 0.40 Å and O by 0.32 Å. The largest moments, in μB, are 0.76 on O.", "nearest_atoms_Å": ["Mg 0.00 0.00 0.00", "O 1.63 0.22 0.84", "O -0.88 1.55 -0.50", "O -0.17 -1.47 -1.14", "O -1.23 -0.80 1.43", "O 2.62 0.54 3.27", "O -2.77 3.15 -1.22"]}, "Bader_charges_and_volumes_in_HSE06": "Mg +1.75 e and 5.0 Å³; the perfect host's O -1.68 e and 18.2 Å³; the perfect host's Si +3.35 e and 2.7 Å³", "elastic_dipole_eV": {"HSE06": [5.5, 2.8, 0.9, -0.4, 1.6, -2.3], "DD-r²SCAN": [6.3, 3.1, 1.4, 0.0, 1.3, -2.4], "HSEsol": [4.7, 2.8, -0.4, -1.0, 2.2, -1.8]}, "relaxation_volume_Å3": {"HSE06": 16.2, "DD-r²SCAN": 16.8, "HSEsol": 13.2}, "relaxation_volume_with_the_Fermi_level_at_the_conduction_band_Å3": {"HSE06": -0.6, "DD-r²SCAN": -3.8, "HSEsol": -3.4}, "slopes_of_the_formation_energy": {"meV_per_%_of_biaxial_strain": {"(0 0 1)": {"HSE06": -82, "DD-r²SCAN": -92, "HSEsol": -75}}, "meV_per_%_of_strain_under_uniaxial_stress": {"[1 0 0]": {"HSE06": -55, "DD-r²SCAN": -58, "HSEsol": -48}, "[1 1 0]": {"HSE06": -5, "DD-r²SCAN": -1, "HSEsol": 0}, "[0 1 0]": {"HSE06": -58, "DD-r²SCAN": -59, "HSEsol": -52}}}}, {"charge": -2, "net_spin_μB": 0, "structure_in_HSE06": {"point_group_within_0.1_Å": "2", "in_words": "One Mg has 4 O at 1.89 to 1.90 Å, and lies 0.17 Å from a site of Si, which in the perfect crystal has 4 neighbours at a mean 1.61 Å. The host's other largest moves are O by 0.47 Å, O by 0.46 Å, O by 0.35 Å and O by 0.33 Å.", "nearest_atoms_Å": ["Mg 0.00 0.00 0.00", "O -1.08 1.42 0.63", "O -1.12 -1.40 -0.61", "O 1.11 0.61 -1.41", "O 1.12 -0.63 1.40", "O -1.47 -3.88 -1.31", "O -1.48 3.89 1.32"]}, "Bader_charges_and_volumes_in_HSE06": "Mg +1.75 e and 4.9 Å³", "elastic_dipole_eV": {"HSE06": [0.0, 7.5, 1.5, -1.1, 0.0, 0.0], "DD-r²SCAN": [0.6, 7.6, 1.6, -1.4, 0.0, 0.0], "r²SCAN": [0.9, 7.5, 1.9, -1.2, 0.0, 0.0], "HSEsol": [0.3, 7.1, 1.2, -1.4, 0.0, 0.0]}, "relaxation_volume_Å3": {"HSE06": 15.4, "DD-r²SCAN": 15.0, "r²SCAN": 14.9, "HSEsol": 15.4}, "relaxation_volume_with_the_Fermi_level_at_the_conduction_band_Å3": {"HSE06": -18.2, "DD-r²SCAN": -26.3, "r²SCAN": -14.9, "HSEsol": -18.0}, "slopes_of_the_formation_energy": {"meV_per_%_of_biaxial_strain": {"(0 0 1)": {"HSE06": -72, "DD-r²SCAN": -79, "r²SCAN": -80, "HSEsol": -72}}, "meV_per_%_of_strain_under_uniaxial_stress": {"[1 0 0]": {"HSE06": 0, "DD-r²SCAN": 1, "r²SCAN": 1, "HSEsol": 0}, "[1 1 0], [0 1 0]": {"HSE06": -52, "DD-r²SCAN": -51, "r²SCAN": -50, "HSEsol": -48}}}}], "levels": [{"transition": "(-1/-2)", "above_the_valence_band_eV": {"HSE06": 3.0, "DD-r²SCAN": 4.87, "HSEsol": 2.97}, "growth_of_its_distance_from_the_valence_band_meV_per_GPa": {"HSE06": -5, "DD-r²SCAN": -11, "HSEsol": 13}, "growth_of_its_distance_from_the_conduction_band_meV_per_GPa": {"HSE06": 110, "DD-r²SCAN": 140, "HSEsol": 91}}], "agreement_of_the_methods": "Each of the defect's volumes and slopes has 3 to 4 methods. Of the 11 that aren't close to zero, they differ on the sign of 1 (the shift of (-1/-2) from the valence band), and their range is a median 18% of the largest size. They differ on the order of the charges' volumes.", "series_in_HSE06": {"hydrostatic_pressure": {"volume_change_%": [-1.5, 0.0, 1.5], "pressure_GPa": [0.52, 0.0, -0.45], "band_gap_eV": [7.754, 7.702, 7.649], "charge_-1": {"change_in_formation_energy_meV": [47, 0, -49], "mean_distance_from_Mg_to_its_4_nearest_O_Å": [1.9, 1.903, 1.905]}, "charge_-2": {"change_in_formation_energy_meV": [47, 0, -50], "mean_distance_from_Mg_to_its_4_nearest_O_Å": [1.894, 1.896, 1.897]}, "(-1/-2)_above_the_valence_band_eV": [3.003, 3.003, 3.002]}, "biaxial_strain_on_(0 0 1)": {"strain_%": [-2.0, -1.0, 0.0, 1.0, 2.0], "stress_GPa": [-1.82, -0.88, 0.0, 0.78, 1.53], "volume_change_per_unit_strain": 1.85, "band_gap_eV": [7.834, 7.768, 7.702, 7.633, 7.55], "rise_of_the_valence_top_beyond_its_mean_slope_meV": [-1, -1, 0, 4, 21], "charge_-1": {"change_in_formation_energy_meV": [159, 80, 0, -83, -177], "mean_distance_from_Mg_to_its_4_nearest_O_Å": [1.896, 1.9, 1.903, 1.907, 1.91]}, "charge_-2": {"change_in_formation_energy_meV": [144, 73, 0, -78, -179], "mean_distance_from_Mg_to_its_4_nearest_O_Å": [1.892, 1.894, 1.896, 1.898, 1.9]}, "(-1/-2)_above_the_valence_band_eV": [2.988, 2.996, 3.003, 3.008, 3.001]}, "uniaxial_stress_along_[1 0 0]_unless_another_is_named": {"strain_%": [-1.0, 0.0, 1.0], "stress_GPa": [-0.8, 0.0, 0.8], "volume_change_per_unit_strain": 0.89, "band_gap_eV": [7.733, 7.702, 7.657], "rise_of_the_valence_top_beyond_its_mean_slope_meV": [0, 0, 13], "charge_-1": {"direction": ["[1 1 0]", null, "[0 1 0]"], "change_in_formation_energy_meV": [3, 0, -71], "mean_distance_from_Mg_to_its_4_nearest_O_Å": [1.904, 1.903, 1.906]}, "charge_-2": {"direction": ["[1 0 0]", null, "[1 1 0]"], "change_in_formation_energy_meV": [2, 0, -82], "mean_distance_from_Mg_to_its_4_nearest_O_Å": [1.896, 1.896, 1.898]}, "(-1/-2)_above_the_valence_band_eV": [3.002, 3.003, 2.993]}}, "run_times": ["HSE06 relaxation and search for lower states of the perfect supercell, in the DFT code (144 atoms): 24 s on one H200.", "HSE06 relaxation and search for lower states, in the DFT code, 2 runs (144 atoms): 32 to 46 s each on one H200.", "HSE06 relaxations and searches for lower states under strain of the perfect supercell, in the DFT code, 2 runs (144 atoms): 36 to 37 s each on one H100.", "HSE06 relaxations and searches for lower states under strain of the perfect supercell, in the DFT code, 3 runs (144 atoms): 38 to 68 s each on one H200.", "HSE06 relaxations and searches for lower states under strain, in the DFT code, 2 runs (144 atoms): 140 to 220 s each on one H200.", "DD-r²SCAN relaxation and search for lower states of the perfect supercell, in the DFT code (144 atoms): 47 s on one H200.", "DD-r²SCAN relaxation and search for lower states, in the DFT code, 2 runs (144 atoms): 36 to 56 s each on one H200.", "r²SCAN relaxation and search for lower states of the perfect supercell, in the DFT code (144 atoms): 97 s on 8 vCPUs (AMD EPYC).", "r²SCAN relaxation and search for lower states, in the DFT code, 2 runs (144 atoms): 131 to 353 s each on 8 vCPUs (AMD EPYC).", "HSEsol relaxation and search for lower states of the perfect supercell, in the DFT code (144 atoms): 46 s on one H200.", "HSEsol relaxation and search for lower states, in the DFT code, 2 runs (144 atoms): 43 to 65 s each on one H200."]}